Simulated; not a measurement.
{"series": "Adsorption of the hydrides of group 15 on bare α-Al₂O₃(0001)", "what_changes": "the element", "about": "These values are gathered from the members' own records, and the series may have further members that aren't given here. A pair of members is compared in the methods that have both. The methods disagree on it if two put it in opposite orders, each by more than any stated margin, and it's otherwise too close to tell if one is within that margin. Signs are counted likewise. A percentage is null where the mean size is within the margin. Agreement between methods doesn't show that they're right.", "quantities": [{"quantity": "adsorption energy, in eV", "methods_and_checks": ["Plane-wave PAW DFT, with one adsorbate in a periodic slab's cell. A learned potential proposed the poses, r²SCAN+rVV10 relaxed the best, and the other functionals took its lowest structure, which they relaxed again on metals and left as it was elsewhere, so another form may be lower in them. Each value is for the lowest structure found in which the adsorbate stays whole, counted from the clean slab and the free adsorbate, and is negative for binding. A member that reacted in every start, or in effect in its lowest structure, is missing. Reactions weren't searched for and no barrier was calculated, so a member with no remark on a lower product may be only metastable too. Members can also differ in their cell, as each one's coverage shows, and unlike surfaces in their slab's thickness and in how fully they're ended."], "members": [{"member": "NH3", "note": "0.7 per nm²; N bonded to the surface's Al at 1.97 Å", "r²SCAN+rVV10": -1.83, "rev-vdW-DF2": -1.68, "RPBE-D3": -1.58, "HSE06-D3": -1.84, "ωB97M-V": -1.78}, {"member": "PH3", "note": "0.7 per nm²; P bonded to the surface's Al at 2.47 Å; its class is unchecked against measurements", "r²SCAN+rVV10": -0.96, "rev-vdW-DF2": -0.87, "RPBE-D3": -0.86, "HSE06-D3": -1.07, "ωB97M-V": -0.89}, {"member": "AsH3", "note": "0.7 per nm²; As bonded to the surface's Al at 2.56 Å; its class is unchecked against measurements", "r²SCAN+rVV10": -0.79, "rev-vdW-DF2": -0.69, "RPBE-D3": -0.72, "HSE06-D3": -0.95, "ωB97M-V": -0.76}], "agreement": {"margin": 0.05, "all methods": {"on_each_member's_sign": {"agree": 3, "disagree": 0}, "on_each_pair's_order": {"agree": 3, "disagree": 0}}, "rev-vdW-DF2 against r²SCAN+rVV10": {"on_each_member's_sign": {"agree": 3, "disagree": 0}, "on_each_pair's_order": {"agree": 3, "disagree": 0}, "mean_difference": 0.113, "mean_absolute_difference_as_percent_of_the_mean_size": 9.5, "mean_absolute_difference_in_changes_between_members_as_percent_of_their_mean_size": 5.8}, "RPBE-D3 against r²SCAN+rVV10": {"on_each_member's_sign": {"agree": 3, "disagree": 0}, "on_each_pair's_order": {"agree": 3, "disagree": 0}, "mean_difference": 0.14, "mean_absolute_difference_as_percent_of_the_mean_size": 11.7, "mean_absolute_difference_in_changes_between_members_as_percent_of_their_mean_size": 17.3}, "HSE06-D3 against r²SCAN+rVV10": {"on_each_member's_sign": {"agree": 3, "disagree": 0}, "on_each_pair's_order": {"agree": 3, "disagree": 0}, "mean_difference": -0.0933, "mean_absolute_difference_as_percent_of_the_mean_size": 7.8, "mean_absolute_difference_in_changes_between_members_as_percent_of_their_mean_size": 14.4}, "ωB97M-V against r²SCAN+rVV10": {"on_each_member's_sign": {"agree": 3, "disagree": 0}, "on_each_pair's_order": {"agree": 3, "disagree": 0}, "mean_difference": 0.05, "mean_absolute_difference_as_percent_of_the_mean_size": 4.2, "mean_absolute_difference_in_changes_between_members_as_percent_of_their_mean_size": 3.8}}}]}